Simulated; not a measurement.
{"series": "Selective deposition: InMe₃ [trimethylindium] on a layer of aniline on each surface", "what_changes": "the surface", "about": "These values are gathered from the members' own records, and the series may have further members that aren't given here. A pair of members is compared in the methods that have both. The methods disagree on it if two put it in opposite orders, each by more than any stated margin, and it's otherwise too close to tell if one is within that margin. Signs are counted likewise. A percentage is null where the mean size is within the margin. Agreement between methods doesn't show that they're right.", "quantities": [{"quantity": "the whole precursor's adsorption energy on the full layer, in eV", "methods_and_checks": ["Plane-wave PAW DFT on slabs in the DFT code. Learned potentials proposed the structures, r²SCAN+rVV10 converged them, and any other method is a single point on those. Energies have no zero-point terms. Each member has the fastest of its searched reactions, by transition-state theory at 250 °C and 10 Pa, so the sort can change along the series. A product can fall back until its by-product leaves, or until a further step uses it up, which is assumed to take a second. An H atom that splits off an arriving molecule on a metal is assumed not to return. The layer is one packing in a small periodic cell, on an ideal slab, and a missing molecule repeats in every cell. A real layer has a range of gaps, and boundaries and dirt, and can spread aside to make room. A co-reactant can also change it, as by hydrolysing a silane's remaining ligands. So these numbers don't say whether a real film grows. No barrier in a layer has been checked against a measurement. Forty cases on layers were searched again, from another seed and with twice the effort. In r²SCAN+rVV10, 76 bound states moved by 0.06 eV on average (5% of the binding), and three were lower by 0.2 to 0.9 eV. 126 reactions' tops moved by 0.15 eV (13% of their mean distance from the gas's level): 12 were lower by 0.2 to 1.3 eV, and 14 higher by 0.2 to 1.0. So the fastest rate at 250 °C moved over a hundredfold on 17 of 75 faces. Both searches share their potentials and their rules for sites, and can miss the same path. These are calculated steps on ideal slabs, and no forecast of whether or where a film grows, even where the methods agree. A rule that we built on such steps called 22 of 50 published cases of selective deposition rightly (44%), where always saying “no selectivity” gets 25."], "members": [{"member": "amorphous Al₂O₃ with 7.2 OH per nm²", "r²SCAN+rVV10": -0.52, "rev-vdW-DF2": -0.4, "optB88-vdW": -0.56, "HSE06-D3(BJ)": -0.53, "ωB97M-V": -0.54}, {"member": "amorphous HfO₂ with 6.7 OH per nm²", "r²SCAN+rVV10": -0.67, "rev-vdW-DF2": -0.53, "optB88-vdW": -0.74, "HSE06-D3(BJ)": -0.68, "ωB97M-V": -0.72}, {"member": "bare Mo(110)", "r²SCAN+rVV10": -0.81, "rev-vdW-DF2": -0.66, "optB88-vdW": -0.83}, {"member": "bare TiN(100)", "r²SCAN+rVV10": -0.58, "rev-vdW-DF2": -0.44, "optB88-vdW": -0.61}], "agreement": {"margin": 0.1, "all methods": {"on_each_member's_sign": {"agree": 4, "disagree": 0}, "on_each_pair's_order": {"agree": 3, "disagree": 0, "too_close_to_tell": 3}}, "rev-vdW-DF2 against r²SCAN+rVV10": {"on_each_member's_sign": {"agree": 4, "disagree": 0}, "on_each_pair's_order": {"agree": 4, "disagree": 0, "too_close_to_tell": 2}, "mean_difference": 0.138, "mean_absolute_difference_as_percent_of_the_mean_size": 21.3, "mean_absolute_difference_in_changes_between_members_as_percent_of_their_mean_size": 9.4}, "optB88-vdW against r²SCAN+rVV10": {"on_each_member's_sign": {"agree": 4, "disagree": 0}, "on_each_pair's_order": {"agree": 3, "disagree": 0, "too_close_to_tell": 3}, "mean_difference": -0.04, "mean_absolute_difference_as_percent_of_the_mean_size": 6.2, "mean_absolute_difference_in_changes_between_members_as_percent_of_their_mean_size": 16.7}, "HSE06-D3(BJ) against r²SCAN+rVV10": {"on_each_member's_sign": {"agree": 2, "disagree": 0}, "on_each_pair's_order": {"agree": 1, "disagree": 0}, "mean_difference": -0.01, "mean_absolute_difference_as_percent_of_the_mean_size": 1.7, "mean_absolute_difference_in_changes_between_members_as_percent_of_their_mean_size": 0.0}, "ωB97M-V against r²SCAN+rVV10": {"on_each_member's_sign": {"agree": 2, "disagree": 0}, "on_each_pair's_order": {"agree": 1, "disagree": 0}, "mean_difference": -0.035, "mean_absolute_difference_as_percent_of_the_mean_size": 5.9, "mean_absolute_difference_in_changes_between_members_as_percent_of_their_mean_size": 20.0}}}, {"quantity": "the energy of the fastest reaction's top on the full layer, from the reactants, in eV", "methods_and_checks": ["Plane-wave PAW DFT on slabs in the DFT code. Learned potentials proposed the structures, r²SCAN+rVV10 converged them, and any other method is a single point on those. Energies have no zero-point terms. Each member has the fastest of its searched reactions, by transition-state theory at 250 °C and 10 Pa, so the sort can change along the series. A product can fall back until its by-product leaves, or until a further step uses it up, which is assumed to take a second. An H atom that splits off an arriving molecule on a metal is assumed not to return. The layer is one packing in a small periodic cell, on an ideal slab, and a missing molecule repeats in every cell. A real layer has a range of gaps, and boundaries and dirt, and can spread aside to make room. A co-reactant can also change it, as by hydrolysing a silane's remaining ligands. So these numbers don't say whether a real film grows. No barrier in a layer has been checked against a measurement. Forty cases on layers were searched again, from another seed and with twice the effort. In r²SCAN+rVV10, 76 bound states moved by 0.06 eV on average (5% of the binding), and three were lower by 0.2 to 0.9 eV. 126 reactions' tops moved by 0.15 eV (13% of their mean distance from the gas's level): 12 were lower by 0.2 to 1.3 eV, and 14 higher by 0.2 to 1.0. So the fastest rate at 250 °C moved over a hundredfold on 17 of 75 faces. Both searches share their potentials and their rules for sites, and can miss the same path. These are calculated steps on ideal slabs, and no forecast of whether or where a film grows, even where the methods agree. A rule that we built on such steps called 22 of 50 published cases of selective deposition rightly (44%), where always saying “no selectivity” gets 25."], "members": [{"member": "amorphous Al₂O₃ with 7.2 OH per nm²", "note": "O–H* + InMe₃ → O–InMe₂* + CH₄.", "r²SCAN+rVV10": 0.88, "rev-vdW-DF2": 1.19, "optB88-vdW": 0.96, "HSE06-D3(BJ)": 1.01, "ωB97M-V": 0.81}, {"member": "amorphous HfO₂ with 6.7 OH per nm²", "note": "O–H* + InMe₃ → O–InMe₂* + CH₄. Somewhere on its path other bonds changed too, or an inhibitor was pushed up.", "r²SCAN+rVV10": 0.71, "rev-vdW-DF2": 0.97, "optB88-vdW": 0.72, "HSE06-D3(BJ)": 0.9, "ωB97M-V": 0.82}, {"member": "bare Mo(110)", "note": "[C₆H₅N]H* + InMe₃ → [C₆H₅N]InMe₂* + CH₄, where the inhibitor's group is in square brackets.", "r²SCAN+rVV10": 0.61, "rev-vdW-DF2": 0.79, "optB88-vdW": 0.67}, {"member": "bare TiN(100)", "note": "[C₆H₆N]* + InMe₃ → Me* + [C₆H₆N]InMe₂, where the inhibitor's group is in square brackets. Its top is a constrained structure, and no saddle.", "r²SCAN+rVV10": 0.95, "rev-vdW-DF2": 1.38, "optB88-vdW": 1.15}], "agreement": {"margin": 0.1, "all methods": {"on_each_member's_sign": {"agree": 4, "disagree": 0}, "on_each_pair's_order": {"agree": 3, "disagree": 0, "too_close_to_tell": 3}}, "rev-vdW-DF2 against r²SCAN+rVV10": {"on_each_member's_sign": {"agree": 4, "disagree": 0}, "on_each_pair's_order": {"agree": 4, "disagree": 0, "too_close_to_tell": 2}, "mean_difference": 0.295, "mean_absolute_difference_as_percent_of_the_mean_size": 37.5, "mean_absolute_difference_in_changes_between_members_as_percent_of_their_mean_size": 67.2}, "optB88-vdW against r²SCAN+rVV10": {"on_each_member's_sign": {"agree": 4, "disagree": 0}, "on_each_pair's_order": {"agree": 4, "disagree": 0, "too_close_to_tell": 2}, "mean_difference": 0.0875, "mean_absolute_difference_as_percent_of_the_mean_size": 11.1, "mean_absolute_difference_in_changes_between_members_as_percent_of_their_mean_size": 49.6}, "HSE06-D3(BJ) against r²SCAN+rVV10": {"on_each_member's_sign": {"agree": 2, "disagree": 0}, "on_each_pair's_order": {"agree": 1, "disagree": 0}, "mean_difference": 0.16, "mean_absolute_difference_as_percent_of_the_mean_size": 20.1, "mean_absolute_difference_in_changes_between_members_as_percent_of_their_mean_size": 35.3}, "ωB97M-V against r²SCAN+rVV10": {"on_each_member's_sign": {"agree": 2, "disagree": 0}, "on_each_pair's_order": {"agree": 0, "disagree": 0, "too_close_to_tell": 1}, "mean_difference": 0.02, "mean_absolute_difference_as_percent_of_the_mean_size": 11.3, "mean_absolute_difference_in_changes_between_members_as_percent_of_their_mean_size": 105.9}}}, {"quantity": "the whole precursor's adsorption energy on the layer with one molecule missing, in eV", "methods_and_checks": ["Plane-wave PAW DFT on slabs in the DFT code. Learned potentials proposed the structures, r²SCAN+rVV10 converged them, and any other method is a single point on those. Energies have no zero-point terms. Each member has the fastest of its searched reactions, by transition-state theory at 250 °C and 10 Pa, so the sort can change along the series. A product can fall back until its by-product leaves, or until a further step uses it up, which is assumed to take a second. An H atom that splits off an arriving molecule on a metal is assumed not to return. The layer is one packing in a small periodic cell, on an ideal slab, and a missing molecule repeats in every cell. A real layer has a range of gaps, and boundaries and dirt, and can spread aside to make room. A co-reactant can also change it, as by hydrolysing a silane's remaining ligands. So these numbers don't say whether a real film grows. No barrier in a layer has been checked against a measurement. Forty cases on layers were searched again, from another seed and with twice the effort. In r²SCAN+rVV10, 76 bound states moved by 0.06 eV on average (5% of the binding), and three were lower by 0.2 to 0.9 eV. 126 reactions' tops moved by 0.15 eV (13% of their mean distance from the gas's level): 12 were lower by 0.2 to 1.3 eV, and 14 higher by 0.2 to 1.0. So the fastest rate at 250 °C moved over a hundredfold on 17 of 75 faces. Both searches share their potentials and their rules for sites, and can miss the same path. These are calculated steps on ideal slabs, and no forecast of whether or where a film grows, even where the methods agree. A rule that we built on such steps called 22 of 50 published cases of selective deposition rightly (44%), where always saying “no selectivity” gets 25."], "members": [{"member": "amorphous Al₂O₃ with 7.2 OH per nm²", "r²SCAN+rVV10": -1.21, "rev-vdW-DF2": -0.97, "optB88-vdW": -1.23, "HSE06-D3(BJ)": -1.15, "ωB97M-V": -1.25}, {"member": "amorphous HfO₂ with 6.7 OH per nm²", "r²SCAN+rVV10": -0.81, "rev-vdW-DF2": -0.62, "optB88-vdW": -0.88, "HSE06-D3(BJ)": -0.83, "ωB97M-V": -0.88}, {"member": "bare Mo(110)", "r²SCAN+rVV10": -2.16, "rev-vdW-DF2": -1.87, "optB88-vdW": -1.95}, {"member": "bare TiN(100)", "r²SCAN+rVV10": -1.02, "rev-vdW-DF2": -0.81, "optB88-vdW": -1.06}], "agreement": {"margin": 0.1, "all methods": {"on_each_member's_sign": {"agree": 4, "disagree": 0}, "on_each_pair's_order": {"agree": 6, "disagree": 0}}, "rev-vdW-DF2 against r²SCAN+rVV10": {"on_each_member's_sign": {"agree": 4, "disagree": 0}, "on_each_pair's_order": {"agree": 6, "disagree": 0}, "mean_difference": 0.233, "mean_absolute_difference_as_percent_of_the_mean_size": 17.9, "mean_absolute_difference_in_changes_between_members_as_percent_of_their_mean_size": 7.8}, "optB88-vdW against r²SCAN+rVV10": {"on_each_member's_sign": {"agree": 4, "disagree": 0}, "on_each_pair's_order": {"agree": 6, "disagree": 0}, "mean_difference": 0.02, "mean_absolute_difference_as_percent_of_the_mean_size": 6.5, "mean_absolute_difference_in_changes_between_members_as_percent_of_their_mean_size": 20.3}, "HSE06-D3(BJ) against r²SCAN+rVV10": {"on_each_member's_sign": {"agree": 2, "disagree": 0}, "on_each_pair's_order": {"agree": 1, "disagree": 0}, "mean_difference": 0.02, "mean_absolute_difference_as_percent_of_the_mean_size": 4.0, "mean_absolute_difference_in_changes_between_members_as_percent_of_their_mean_size": 20.0}, "ωB97M-V against r²SCAN+rVV10": {"on_each_member's_sign": {"agree": 2, "disagree": 0}, "on_each_pair's_order": {"agree": 1, "disagree": 0}, "mean_difference": -0.055, "mean_absolute_difference_as_percent_of_the_mean_size": 5.4, "mean_absolute_difference_in_changes_between_members_as_percent_of_their_mean_size": 7.5}}}, {"quantity": "the energy of the fastest reaction's top on the layer with one molecule missing, from the reactants, in eV", "methods_and_checks": ["Plane-wave PAW DFT on slabs in the DFT code. Learned potentials proposed the structures, r²SCAN+rVV10 converged them, and any other method is a single point on those. Energies have no zero-point terms. Each member has the fastest of its searched reactions, by transition-state theory at 250 °C and 10 Pa, so the sort can change along the series. A product can fall back until its by-product leaves, or until a further step uses it up, which is assumed to take a second. An H atom that splits off an arriving molecule on a metal is assumed not to return. The layer is one packing in a small periodic cell, on an ideal slab, and a missing molecule repeats in every cell. A real layer has a range of gaps, and boundaries and dirt, and can spread aside to make room. A co-reactant can also change it, as by hydrolysing a silane's remaining ligands. So these numbers don't say whether a real film grows. No barrier in a layer has been checked against a measurement. Forty cases on layers were searched again, from another seed and with twice the effort. In r²SCAN+rVV10, 76 bound states moved by 0.06 eV on average (5% of the binding), and three were lower by 0.2 to 0.9 eV. 126 reactions' tops moved by 0.15 eV (13% of their mean distance from the gas's level): 12 were lower by 0.2 to 1.3 eV, and 14 higher by 0.2 to 1.0. So the fastest rate at 250 °C moved over a hundredfold on 17 of 75 faces. Both searches share their potentials and their rules for sites, and can miss the same path. These are calculated steps on ideal slabs, and no forecast of whether or where a film grows, even where the methods agree. A rule that we built on such steps called 22 of 50 published cases of selective deposition rightly (44%), where always saying “no selectivity” gets 25."], "members": [{"member": "amorphous Al₂O₃ with 7.2 OH per nm²", "note": "[C₆H₅N]H* + InMe₃ → [C₆H₅N]InMe₂* + CH₄, where the inhibitor's group is in square brackets.", "r²SCAN+rVV10": 0.34, "rev-vdW-DF2": 0.51, "optB88-vdW": 0.31, "HSE06-D3(BJ)": 0.43, "ωB97M-V": 0.45}, {"member": "amorphous HfO₂ with 6.7 OH per nm²", "note": "O–H* + InMe₃ → O–InMe₂* + CH₄.", "r²SCAN+rVV10": -0.44, "rev-vdW-DF2": -0.11, "optB88-vdW": -0.37, "HSE06-D3(BJ)": -0.36, "ωB97M-V": -0.37}, {"member": "bare Mo(110)", "note": "InMe₃ → InMe₂* + Me*, where the product has changes beyond this equation (1 more CH₃ parted from the In). It's taken to have no barrier, which DFT didn't test. Somewhere on its path other bonds changed too, or an inhibitor was pushed up."}, {"member": "bare TiN(100)", "note": "[C₆H₆N]* + InMe₃ → Me* + [C₆H₆N]InMe₂*, where the inhibitor's group is in square brackets.", "r²SCAN+rVV10": 0.11, "rev-vdW-DF2": 0.41, "optB88-vdW": 0.14}], "agreement": {"margin": 0.1, "all methods": {"on_each_member's_sign": {"agree": 3, "disagree": 0}, "on_each_pair's_order": {"agree": 2, "disagree": 0, "too_close_to_tell": 1}}, "rev-vdW-DF2 against r²SCAN+rVV10": {"on_each_member's_sign": {"agree": 3, "disagree": 0}, "on_each_pair's_order": {"agree": 2, "disagree": 0, "too_close_to_tell": 1}, "mean_difference": 0.267, "mean_absolute_difference_as_percent_of_the_mean_size": 89.9, "mean_absolute_difference_in_changes_between_members_as_percent_of_their_mean_size": 20.5}, "optB88-vdW against r²SCAN+rVV10": {"on_each_member's_sign": {"agree": 3, "disagree": 0}, "on_each_pair's_order": {"agree": 3, "disagree": 0}, "mean_difference": 0.0233, "mean_absolute_difference_as_percent_of_the_mean_size": 14.6, "mean_absolute_difference_in_changes_between_members_as_percent_of_their_mean_size": 12.8}, "HSE06-D3(BJ) against r²SCAN+rVV10": {"on_each_member's_sign": {"agree": 2, "disagree": 0}, "on_each_pair's_order": {"agree": 1, "disagree": 0}, "mean_difference": 0.085, "mean_absolute_difference_as_percent_of_the_mean_size": 21.8, "mean_absolute_difference_in_changes_between_members_as_percent_of_their_mean_size": 1.3}, "ωB97M-V against r²SCAN+rVV10": {"on_each_member's_sign": {"agree": 2, "disagree": 0}, "on_each_pair's_order": {"agree": 1, "disagree": 0}, "mean_difference": 0.09, "mean_absolute_difference_as_percent_of_the_mean_size": 23.1, "mean_absolute_difference_in_changes_between_members_as_percent_of_their_mean_size": 5.1}}}]}